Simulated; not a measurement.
{"material": "P6/mmm NbB₂(0001) on Amm2 BaTiO₃(010)", "family": "metals on semiconductors and insulators", "design": {"substrate": "BaTiO3 Amm2", "film": "NbB2", "fit": 1}, "method": "One abrupt interface between two stoichiometric slabs in vacuum, at 0 K, with the film strained to the substrate. Indices are on the axes of each space group's standard setting. Each crystal was relaxed beforehand in r²SCAN+rVV10 in VASP. The learned potential PET-MAD ranked its faces and endings, and with D3 chose the arrangement, and but for magnetic metals and some other magnets set the film's thinning and inner displacements and each slab's far face, which DFT holds as they are. r²SCAN+rVV10 in our DFT code (PAW, 480 eV, dipole correction) relaxed up to 6 Å on each side of the interface, and the same atoms of each slab alone, for up to three pairs of endings. The values are those of the pair with the highest work of separation less the cost of its two cuts, which is the potential's less what the bare slabs gain in DFT. Band edges are those of the unstrained bulk crystals in HSE06, plus any spin–orbit shift from r²SCAN in VASP, lined up by the atoms' potentials in each slab's middle, and followed to the interface along any field there.", "check_against_measurements": {"summary": "The barriers were compared with published measurements on 249 pairs, whatever face was measured and with a pair's two barriers related by its measured gap, and were 0.45 eV off for electrons and 0.53 for holes (root mean square), with the largest misses on wide gaps. Their differences between two substrates under one metal beat predicting none, though for electrons only narrowly without the gaps of over 5 eV, but those between two metals on one substrate didn't: they were 0.44 eV off against 0.38, though 70% of those measured at 0.2 eV or more had the right sign. The works were compared with those of 62 pairs, mostly from liquid drops on ceramics or glass and then raised by 28% (the median by which the solid metals' calculated surface energies exceed their liquids' measured surface tensions), and were 0.76 J/m² too high on average, most of all on nitrides, SiC and diamond, and their differences were worse than predicting none (1.04 against 0.54 J/m²). The dipole is unchecked. Where two metals' barriers were calculated to differ by 0.65 eV or more, the measured difference was typically a third of that, so a ranking of metals is the calculation's, and may not hold in real contacts. The 25 electron barriers that were calculated at 0.6 eV or less, with 1.5 eV or more for holes, were 0.5 eV too low on average. About a fifth of the library was added after this comparison: most of its magnets, ordered alloys and semimetals, every crystal of over 24 atoms, and those with Pr, Nd or a noble gas. Eleven electron barriers with those metals, seven of them Cr's, were then 0.77 eV off, or 0.43 without Cr on BN, which was 2.2 eV too low. Three more were stopped unfinished.", "properties": {"electron barrier": {"bar": "missed, with an error in a change of substrate of 0.63 eV, against a bar of 0.40 and 1.31 for predicting no change", "least_change_taken_as_resolved": "0.65 eV"}, "hole barrier": {"bar": "missed, with an error in a change of substrate of 0.80 eV, against a bar of 0.40 and 1.71 for predicting no change", "least_change_taken_as_resolved": "0.8 eV"}}, "failed": {"a barrier's change between two metals on one substrate": "an error of 0.44 eV, against a bar of 0.40 and 0.38 for predicting no change", "work of separation": "an error in a change of 1.04 J/m², against a bar of 0.45 and 0.54 for predicting no change"}}, "known_limit": "Against measurements of liquid metals on crystals with a gap, this method's works of separation did worse than predicting no change. They are those of ideal, clean faces, and can be many times the measured ones, above all on diamond, SiC and nitrides.", "warnings": ["Nothing tests how far the two crystals would react in time, or whether this interface could be grown. Other faces, endings or oxygen contents can give very different values."], "caution": "Some of these results are doubtful; see the notes after them.", "substrate": {"formula": "BaTiO3", "space_group": "Amm2", "lattice_lengths_A": [3.972, 5.668, 5.683], "face": "(010)", "cells_in_the_ending": 1, "outer_planes_before_relaxing": "O, BaTiO at 1.4 Å, O₂ at 2.8 Å (the cut goes through a plane of O₂, and leaves it partly filled, with O)", "on_the_relaxed_bare_face": "each element's outermost atom lies at a depth of 0.0 Å for O, 1.1 Å for Ba and 1.2 Å for Ti", "hse06_gap_eV": 3.52, "r2scan_rvv10_gap_without_spin_orbit_coupling_eV": 2.44, "spin_orbit_coupling_included": true, "bare_ionisation_energy_eV": 6.99, "bare_electron_affinity_eV": 3.48}, "film": {"formula": "NbB2", "space_group": "P6/mmm", "lattice_lengths_A": [3.098, 3.098, 3.32], "face": "(0001)", "cells_in_the_ending": 1, "outer_planes_before_relaxing": "Nb, B₂ at 1.7 Å", "on_the_relaxed_bare_face": "each element's outermost atom lies at a depth of 0.0 Å for Nb and 1.5 Å for B", "note": "The lattice lengths are the unstrained crystal's, and the bare levels the strained film's.", "bare_work_function_eV": 4.64}, "fit": "11 cells of NbB₂(0001) on 4 of BaTiO₃(010), with [5-4-10] along [100], in 90.3 Å² and 272 atoms; the film is strained by +3.0% and −4.1% in the plane and +0.5% along its normal", "values": {"electron_barrier_eV": 0.16, "hole_barrier_eV": 3.36, "work_of_separation_J_per_m2": 2.04, "shortest_distance_across_A": 1.97, "interface_dipole_eV": 1.01}, "standard_errors": {"electron_barrier_eV": 0.2, "hole_barrier_eV": 0.2, "interface_dipole_eV": 0.2}, "definitions": {"electron_barrier_eV": "The substrate's conduction edge less the Fermi level.", "hole_barrier_eV": "The Fermi level less the substrate's valence edge.", "work_of_separation_J_per_m2": "The energy to part the interface into two relaxed slabs, with the film still strained.", "shortest_distance_across_A": "The shortest distance between an atom of the substrate and one of the film.", "interface_dipole_eV": "How far joining raises the film's levels against the substrate's, from where a common vacuum level puts them.", "standard_errors": "Rough allowances for tied endings, a field in a slab, charge in r²SCAN's bands or a semimetal's gap on the k-mesh. They aren't statistical, and leave out the method's own error."}, "search": ["the learned potential PET-MAD, with D3's dispersion, relaxed 32 placings of 2 pairs of endings, and has a work of separation of 2.27 J/m² for this one", "BaTiO₃ ends, before relaxing and in one cell of its face, in O, BaTiO at 1.4 Å, O₂ at 2.8 Å (the cut goes through a plane of O₂, and leaves it partly filled, with O)", "NbB₂ ends, before relaxing and in one cell of its face, in Nb, B₂ at 1.7 Å"], "other_endings": ["in the same DFT with NbB₂ ending in B₂, Nb at 1.7 Å, which ranks 0.84 J/m² behind: electron barrier 0.13 eV, hole barrier 3.39 eV, dipole +2.80 eV and work of separation 1.19 J/m², with a bare work function of 6.41 eV for NbB₂ and B–O nearest across (its joined cell's furthest atom, of O, moved 0.87 Å; less sure, for charge in r²SCAN's own bands)"], "bonding": "shortest distance across 1.97 Å (Nb–O, the film's atom first); contacts within 1.17 times their covalent radii and 0.7 Å of both atoms' shortest: Nb–O 15.5 per nm² at 1.97–2.48 Å, Nb–Ti 1.1 per nm² at 3.02 Å", "structure": {"cell_A": [[7.943, 0.0, 0.0], [0.0, 11.367, 0.0], [0.0, 0.0, 46.08]], "symbols": "O Ba Ti O O O Ba Ti O O O Ba Ti O O O Ba Ti O O O Ba Ti O O O Ba Ti O O O Ba Ti O O O Ba Ti O O O Ba Ti O O O Ba Ti O O O Ba Ti O O O Ba Ti O O O Ba Ti O O O Ba Ti O O O Ba Ti O O O Ba Ti O O O Ba Ti O O O Ba Ti O O O Ba Ti O O O Ba Ti O O O Ba Ti O O O Ba Ti O O O Ba Ti O O O Ba Ti O O O Ba Ti O O O Ba Ti O O O Ba Ti O O O Ba Ti O O B B Nb B B Nb B B Nb B B Nb B B Nb B B Nb B B Nb B B Nb B B Nb B B Nb B B Nb B B Nb B B Nb B B Nb B B Nb B B Nb B B Nb B B Nb B B Nb B B Nb B B Nb B B Nb B B Nb B B Nb B B Nb B B Nb B B Nb B B Nb B B Nb B B Nb B B Nb B B Nb B B Nb B B Nb B B Nb B B Nb B B Nb B B Nb B B Nb B B Nb B B Nb B B Nb B B Nb B B Nb", "substrate_atoms": 140, "positions_from_the_learned_potential_A": [[1.98, 1.42, 6.72], [0.0, 0.01, 7.78], [2.0, 2.63, 7.96], [7.94, 3.01, 7.88], [1.99, 1.51, 9.38], [1.98, 4.43, 9.26], [0.0, 2.85, 10.76], [1.99, 5.6, 10.71], [7.94, 0.06, 10.71], [1.99, 4.35, 12.12], [1.99, 1.51, 12.17], [0.0, 0.01, 13.56], [1.99, 2.78, 13.56], [0.0, 2.92, 13.56], [1.99, 1.51, 14.96], [1.99, 4.35, 15.0], [0.0, 2.85, 16.4], [1.99, 5.62, 16.4], [0.0, 0.08, 16.4], [1.99, 4.35, 17.79], [1.99, 1.51, 17.84], [0.0, 0.01, 19.23], [1.99, 2.78, 19.23], [0.0, 2.92, 19.23], [1.99, 1.48, 20.7], [1.99, 4.33, 20.77], [7.92, 2.91, 22.09], [1.98, 5.74, 22.03], [0.04, 0.1, 22.08], [1.99, 4.41, 23.74], [1.97, 1.65, 23.78], [7.89, 0.14, 24.83], [1.91, 3.05, 25.01], [7.9, 3.05, 25.44], [2.09, 0.43, 26.56], [1.98, 7.1, 6.72], [0.0, 5.69, 7.78], [2.0, 8.31, 7.96], [7.94, 8.7, 7.88], [1.99, 7.2, 9.38], [1.98, 10.12, 9.26], [0.0, 8.54, 10.76], [1.99, 11.28, 10.71], [7.94, 5.75, 10.71], [1.99, 10.04, 12.12], [1.99, 7.2, 12.17], [0.0, 5.69, 13.56], [1.99, 8.47, 13.56], [0.0, 8.6, 13.56], [1.99, 7.2, 14.96], [1.99, 10.04, 15.0], [0.0, 8.53, 16.4], [1.99, 11.31, 16.4], [0.0, 5.76, 16.4], [1.99, 10.04, 17.79], [1.99, 7.2, 17.84], [0.0, 5.69, 19.23], [1.99, 8.47, 19.23], [0.0, 8.6, 19.23], [1.99, 7.15, 20.68], [1.98, 10.01, 20.72], [7.91, 8.59, 22.01], [1.97, 11.36, 21.98], [0.01, 5.72, 22.13], [1.9, 10.02, 23.58], [1.95, 7.21, 23.52], [0.03, 5.9, 24.85], [2.04, 8.59, 24.8], [0.32, 8.6, 25.54], [2.32, 6.98, 26.41], [5.96, 1.42, 6.72], [3.97, 0.01, 7.78], [5.97, 2.63, 7.96], [3.97, 3.01, 7.88], [5.96, 1.51, 9.38], [5.95, 4.43, 9.26], [3.97, 2.85, 10.76], [5.96, 5.6, 10.71], [3.97, 0.06, 10.71], [5.96, 4.35, 12.12], [5.96, 1.51, 12.17], [3.97, 0.01, 13.56], [5.96, 2.78, 13.56], [3.97, 2.92, 13.56], [5.96, 1.51, 14.96], [5.96, 4.35, 15.0], [3.97, 2.85, 16.4], [5.96, 5.62, 16.4], [3.97, 0.08, 16.4], [5.96, 4.35, 17.79], [5.96, 1.51, 17.84], [3.97, 0.01, 19.23], [5.96, 2.78, 19.23], [3.97, 2.92, 19.23], [5.95, 1.47, 20.61], [5.96, 4.32, 20.77], [3.98, 2.91, 22.07], [5.97, 5.72, 22.06], [3.92, 0.05, 22.09], [5.92, 4.32, 23.72], [5.94, 1.48, 23.3], [3.96, 0.09, 24.76], [5.95, 3.05, 25.23], [3.72, 3.1, 25.81], [5.8, 1.31, 25.85], [5.96, 7.1, 6.72], [3.97, 5.69, 7.78], [5.97, 8.31, 7.96], [3.97, 8.7, 7.88], [5.96, 7.2, 9.38], [5.95, 10.12, 9.26], [3.97, 8.54, 10.76], [5.96, 11.28, 10.71], [3.97, 5.75, 10.71], [5.96, 10.04, 12.12], [5.96, 7.2, 12.17], [3.97, 5.69, 13.56], [5.96, 8.47, 13.56], [3.97, 8.6, 13.56], [5.96, 7.2, 14.96], [5.96, 10.04, 15.0], [3.97, 8.53, 16.4], [5.96, 11.31, 16.4], [3.97, 5.76, 16.4], [5.96, 10.04, 17.79], [5.96, 7.2, 17.84], [3.97, 5.69, 19.23], [5.96, 8.47, 19.23], [3.97, 8.6, 19.23], [5.97, 7.13, 20.68], [5.96, 9.98, 20.69], [4.0, 8.58, 21.98], [5.97, 0.12, 22.05], [3.98, 5.76, 22.13], [6.07, 10.04, 23.56], [6.07, 7.19, 23.57], [4.02, 5.82, 24.81], [5.79, 8.68, 24.83], [4.0, 8.66, 24.71], [5.83, 7.56, 26.47], [0.71, 6.65, 39.36], [7.44, 8.03, 39.36], [6.96, 6.3, 37.72], [0.7, 6.65, 36.04], [7.45, 8.03, 36.04], [6.96, 6.31, 34.38], [0.7, 6.65, 32.71], [7.45, 8.03, 32.71], [6.96, 6.3, 31.03], [0.68, 6.66, 29.35], [7.44, 8.04, 29.35], [6.85, 6.33, 27.86], [2.88, 8.71, 39.36], [1.66, 10.1, 39.36], [1.19, 8.37, 37.72], [2.87, 8.71, 36.04], [1.67, 10.1, 36.04], [1.19, 8.37, 34.38], [2.87, 8.72, 32.71], [1.67, 10.1, 32.71], [1.18, 8.37, 31.04], [2.85, 8.71, 29.36], [1.66, 10.07, 29.4], [1.17, 8.34, 27.66], [5.76, 7.68, 39.36], [4.55, 9.07, 39.36], [4.08, 7.34, 37.72], [5.76, 7.68, 36.04], [4.56, 9.06, 36.04], [4.08, 7.34, 34.38], [5.76, 7.68, 32.71], [4.56, 9.07, 32.71], [4.07, 7.34, 31.03], [5.75, 7.69, 29.41], [4.56, 9.06, 29.37], [4.03, 7.37, 27.8], [2.15, 0.45, 39.36], [0.94, 1.83, 39.36], [0.46, 0.11, 37.72], [2.15, 0.45, 36.04], [0.95, 1.83, 36.04], [0.47, 0.11, 34.38], [2.15, 0.45, 32.71], [0.95, 1.83, 32.71], [0.47, 0.11, 31.05], [2.18, 0.46, 29.45], [0.96, 1.87, 29.36], [0.55, 0.11, 27.94], [5.04, 10.78, 39.36], [3.83, 0.8, 39.36], [3.35, 10.44, 37.72], [5.04, 10.78, 36.04], [3.83, 0.8, 36.04], [3.35, 10.44, 34.38], [5.04, 10.78, 32.71], [3.84, 0.8, 32.71], [3.36, 10.44, 31.04], [5.04, 10.77, 29.37], [3.86, 0.8, 29.36], [3.29, 10.47, 27.84], [7.93, 9.75, 39.36], [6.72, 11.13, 39.36], [6.24, 9.4, 37.72], [7.93, 9.75, 36.04], [6.72, 11.13, 36.04], [6.24, 9.41, 34.38], [7.93, 9.75, 32.71], [6.72, 11.13, 32.71], [6.24, 9.4, 31.05], [7.9, 9.75, 29.37], [6.71, 11.13, 29.42], [6.22, 9.38, 27.76], [1.43, 3.55, 39.36], [0.22, 4.93, 39.36], [7.69, 3.21, 37.72], [1.43, 3.55, 36.04], [0.22, 4.93, 36.04], [7.69, 3.21, 34.38], [1.43, 3.55, 32.71], [0.23, 4.93, 32.71], [7.69, 3.21, 31.04], [1.44, 3.54, 29.35], [0.23, 4.91, 29.35], [7.75, 3.27, 27.64], [4.32, 2.51, 39.36], [3.11, 3.9, 39.36], [2.63, 2.17, 37.72], [4.32, 2.51, 36.04], [3.11, 3.9, 36.04], [2.63, 2.17, 34.38], [4.32, 2.52, 32.71], [3.11, 3.9, 32.71], [2.64, 2.19, 31.04], [4.34, 2.51, 29.36], [3.12, 3.92, 29.36], [2.69, 2.18, 27.75], [7.21, 1.48, 39.36], [6.0, 2.87, 39.36], [5.52, 1.14, 37.72], [7.2, 1.48, 36.04], [6.0, 2.86, 36.04], [5.52, 1.14, 34.38], [7.2, 1.48, 32.71], [6.0, 2.87, 32.71], [5.53, 1.14, 31.05], [7.23, 1.51, 29.37], [6.03, 2.86, 29.32], [5.62, 1.11, 27.77], [3.6, 5.61, 39.36], [2.39, 7.0, 39.36], [1.91, 5.27, 37.72], [3.59, 5.61, 36.04], [2.39, 7.0, 36.04], [1.91, 5.27, 34.38], [3.59, 5.62, 32.71], [2.39, 7.0, 32.71], [1.91, 5.27, 31.03], [3.58, 5.62, 29.35], [2.36, 7.02, 29.41], [1.91, 5.35, 27.82], [6.49, 4.58, 39.36], [5.27, 5.97, 39.36], [4.8, 4.24, 37.72], [6.48, 4.58, 36.04], [5.28, 5.96, 36.04], [4.8, 4.24, 34.38], [6.48, 4.58, 32.71], [5.28, 5.97, 32.71], [4.8, 4.23, 31.03], [6.49, 4.55, 29.34], [5.25, 5.95, 29.37], [4.78, 4.14, 27.73]], "relaxed_positions_A": [[1.98, 1.42, 6.72], [0.0, 0.01, 7.78], [2.0, 2.63, 7.96], [7.94, 3.01, 7.88], [1.99, 1.51, 9.38], [1.98, 4.43, 9.26], [0.0, 2.85, 10.76], [1.99, 5.6, 10.71], [7.94, 0.06, 10.71], [1.99, 4.35, 12.12], [1.99, 1.51, 12.17], [0.0, 0.01, 13.56], [1.99, 2.78, 13.56], [0.0, 2.92, 13.56], [1.99, 1.51, 14.96], [1.99, 4.35, 15.0], [0.0, 2.85, 16.4], [1.99, 5.62, 16.4], [0.0, 0.08, 16.4], [1.99, 4.35, 17.79], [1.99, 1.51, 17.84], [0.0, 0.01, 19.23], [1.99, 2.78, 19.23], [0.0, 2.92, 19.23], [1.98, 1.47, 20.69], [2.0, 4.32, 20.77], [7.93, 2.89, 22.1], [1.98, 5.74, 22.01], [0.03, 0.1, 22.08], [1.98, 4.37, 23.77], [1.97, 1.64, 23.78], [7.91, 0.08, 24.84], [1.92, 3.0, 25.01], [7.89, 3.02, 25.43], [2.12, 0.47, 26.58], [1.98, 7.1, 6.72], [0.0, 5.69, 7.78], [2.0, 8.31, 7.96], [7.94, 8.7, 7.88], [1.99, 7.2, 9.38], [1.98, 10.12, 9.26], [0.0, 8.54, 10.76], [1.99, 11.28, 10.71], [7.94, 5.75, 10.71], [1.99, 10.04, 12.12], [1.99, 7.2, 12.17], [0.0, 5.69, 13.56], [1.99, 8.47, 13.56], [0.0, 8.6, 13.56], [1.99, 7.2, 14.96], [1.99, 10.04, 15.0], [0.0, 8.53, 16.4], [1.99, 11.31, 16.4], [0.0, 5.76, 16.4], [1.99, 10.04, 17.79], [1.99, 7.2, 17.84], [0.0, 5.69, 19.23], [1.99, 8.47, 19.23], [0.0, 8.6, 19.23], [1.98, 7.14, 20.68], [1.98, 10.0, 20.71], [7.91, 8.57, 22.01], [1.97, 11.34, 21.96], [0.01, 5.71, 22.13], [1.91, 9.99, 23.56], [1.96, 7.18, 23.53], [-0.01, 5.84, 24.85], [2.03, 8.56, 24.78], [0.29, 8.55, 25.44], [2.34, 6.99, 26.45], [5.96, 1.42, 6.72], [3.97, 0.01, 7.78], [5.97, 2.63, 7.96], [3.97, 3.01, 7.88], [5.96, 1.51, 9.38], [5.95, 4.43, 9.26], [3.97, 2.85, 10.76], [5.96, 5.6, 10.71], [3.97, 0.06, 10.71], [5.96, 4.35, 12.12], [5.96, 1.51, 12.17], [3.97, 0.01, 13.56], [5.96, 2.78, 13.56], [3.97, 2.92, 13.56], [5.96, 1.51, 14.96], [5.96, 4.35, 15.0], [3.97, 2.85, 16.4], [5.96, 5.62, 16.4], [3.97, 0.08, 16.4], [5.96, 4.35, 17.79], [5.96, 1.51, 17.84], [3.97, 0.01, 19.23], [5.96, 2.78, 19.23], [3.97, 2.92, 19.23], [5.95, 1.47, 20.62], [5.96, 4.31, 20.76], [3.98, 2.89, 22.07], [5.96, 5.67, 22.05], [3.93, 0.05, 22.08], [5.92, 4.3, 23.69], [5.94, 1.49, 23.34], [3.95, 0.09, 24.73], [5.95, 2.96, 25.21], [3.78, 3.08, 25.75], [5.82, 1.23, 25.86], [5.96, 7.1, 6.72], [3.97, 5.69, 7.78], [5.97, 8.31, 7.96], [3.97, 8.7, 7.88], [5.96, 7.2, 9.38], [5.95, 10.12, 9.26], [3.97, 8.54, 10.76], [5.96, 11.28, 10.71], [3.97, 5.75, 10.71], [5.96, 10.04, 12.12], [5.96, 7.2, 12.17], [3.97, 5.69, 13.56], [5.96, 8.47, 13.56], [3.97, 8.6, 13.56], [5.96, 7.2, 14.96], [5.96, 10.04, 15.0], [3.97, 8.53, 16.4], [5.96, 11.31, 16.4], [3.97, 5.76, 16.4], [5.96, 10.04, 17.79], [5.96, 7.2, 17.84], [3.97, 5.69, 19.23], [5.96, 8.47, 19.23], [3.97, 8.6, 19.23], [5.96, 7.13, 20.68], [5.96, 9.99, 20.7], [4.0, 8.57, 21.99], [5.98, 0.11, 22.05], [3.98, 5.75, 22.14], [6.07, 10.03, 23.59], [6.06, 7.2, 23.59], [4.01, 5.79, 24.82], [5.83, 8.62, 24.81], [4.01, 8.67, 24.8], [5.84, 7.61, 26.5], [0.72, 6.65, 39.4], [7.45, 8.04, 39.4], [6.98, 6.31, 37.75], [0.72, 6.65, 36.08], [7.46, 8.04, 36.08], [6.98, 6.31, 34.42], [0.72, 6.65, 32.75], [7.46, 8.04, 32.75], [6.97, 6.31, 31.09], [0.7, 6.66, 29.39], [7.46, 8.05, 29.4], [6.87, 6.38, 27.92], [2.89, 8.72, 39.4], [1.68, 10.1, 39.4], [1.2, 8.38, 37.75], [2.88, 8.72, 36.08], [1.68, 10.1, 36.08], [1.2, 8.38, 34.42], [2.88, 8.72, 32.75], [1.68, 10.1, 32.75], [1.19, 8.39, 31.1], [2.87, 8.71, 29.38], [1.67, 10.08, 29.41], [1.2, 8.33, 27.69], [5.78, 7.68, 39.4], [4.57, 9.07, 39.4], [4.09, 7.34, 37.75], [5.77, 7.69, 36.08], [4.57, 9.07, 36.08], [4.09, 7.35, 34.42], [5.77, 7.69, 32.75], [4.57, 9.07, 32.75], [4.08, 7.33, 31.1], [5.77, 7.69, 29.48], [4.57, 9.05, 29.41], [4.06, 7.35, 27.88], [2.17, 0.45, 39.4], [0.96, 1.84, 39.4], [0.48, 0.11, 37.75], [2.16, 0.45, 36.08], [0.96, 1.84, 36.08], [0.48, 0.11, 34.42], [2.16, 0.45, 32.75], [0.96, 1.84, 32.75], [0.48, 0.12, 31.1], [2.19, 0.47, 29.48], [0.98, 1.87, 29.38], [0.56, 0.1, 27.98], [5.05, 10.78, 39.4], [3.84, 0.8, 39.4], [3.37, 10.44, 37.75], [5.05, 10.79, 36.08], [3.85, 0.8, 36.08], [3.37, 10.45, 34.42], [5.05, 10.79, 32.75], [3.85, 0.8, 32.75], [3.37, 10.43, 31.09], [5.06, 10.78, 29.39], [3.88, 0.81, 29.4], [3.29, 10.51, 27.89], [7.94, 9.75, 39.4], [6.73, 11.14, 39.4], [6.25, 9.41, 37.75], [7.94, 9.75, 36.08], [6.74, 11.14, 36.08], [6.26, 9.41, 34.42], [7.94, 9.75, 32.75], [6.74, 11.14, 32.75], [6.25, 9.41, 31.11], [7.92, 9.76, 29.41], [6.72, 11.14, 29.44], [6.24, 9.33, 27.86], [1.44, 3.55, 39.4], [0.23, 4.94, 39.4], [7.7, 3.21, 37.75], [1.44, 3.55, 36.08], [0.24, 4.94, 36.08], [7.7, 3.21, 34.42], [1.44, 3.55, 32.75], [0.24, 4.94, 32.75], [7.71, 3.2, 31.09], [1.45, 3.55, 29.36], [0.23, 4.92, 29.37], [7.76, 3.27, 27.67], [4.33, 2.52, 39.4], [3.12, 3.9, 39.4], [2.64, 2.18, 37.75], [4.33, 2.52, 36.08], [3.13, 3.9, 36.08], [2.64, 2.18, 34.42], [4.33, 2.52, 32.75], [3.13, 3.9, 32.75], [2.65, 2.19, 31.1], [4.35, 2.51, 29.38], [3.13, 3.92, 29.38], [2.7, 2.18, 27.77], [7.22, 1.48, 39.4], [6.01, 2.87, 39.4], [5.53, 1.14, 37.75], [7.22, 1.49, 36.08], [6.01, 2.87, 36.08], [5.53, 1.15, 34.42], [7.22, 1.49, 32.75], [6.02, 2.87, 32.75], [5.54, 1.15, 31.11], [7.24, 1.51, 29.37], [6.04, 2.86, 29.35], [5.63, 1.09, 27.81], [3.61, 5.62, 39.4], [2.4, 7.0, 39.4], [1.92, 5.28, 37.75], [3.61, 5.62, 36.08], [2.4, 7.0, 36.08], [1.92, 5.28, 34.42], [3.61, 5.62, 32.75], [2.41, 7.0, 32.75], [1.92, 5.27, 31.08], [3.6, 5.62, 29.39], [2.37, 7.02, 29.46], [1.92, 5.37, 27.89], [6.5, 4.58, 39.4], [5.29, 5.97, 39.4], [4.81, 4.24, 37.75], [6.5, 4.59, 36.08], [5.29, 5.97, 36.08], [4.81, 4.25, 34.42], [6.49, 4.59, 32.75], [5.29, 5.97, 32.75], [4.81, 4.25, 31.08], [6.51, 4.56, 29.35], [5.28, 5.94, 29.4], [4.81, 4.11, 27.76]], "largest_force_eV_per_A": 0.058}, "notes_on_the_results": {"warnings": ["BaTiO₃'s bare levels, and so the dipole, are those of its partly filled plane, and may be far from a real surface's. So may the line-up, where the crystals hardly bond.", "The Fermi level has reached r²SCAN's own conduction band, whose carriers hold it back, so the barriers are less sure. The edges are read just behind the relaxed atoms.", "The crystals have begun to react or mix, and the values include that. These atoms have lost at least half of their shortest bonds to their own crystal, and are bonded to the other: 1 O of BaTiO₃ (from Ti to Nb)."]}, "run_times": ["structure search with the learned potential PET-MAD and D3 (272 atoms): 908 s on 16 vCPUs (AMD EPYC).", "r²SCAN+rVV10 potentials and edges of a bulk crystal in our DFT code (5 atoms): 17 s on 16 vCPUs (Intel Xeon).", "HSE06 band edges of a bulk crystal in our DFT code (5 atoms): 19 s on 16 vCPUs (Intel Xeon).", "r²SCAN+rVV10 relaxation of a slab in our DFT code, 5 runs (132 to 272 atoms): 67 to 2,339 s each on 16 vCPUs (Intel Xeon).", "r²SCAN+rVV10 single point of a slab in our DFT code, 2 runs (272 atoms): 477 to 530 s each on 60 vCPUs (Intel Xeon).", "r²SCAN+rVV10 single point of a slab in our DFT code, 3 runs (132 to 140 atoms): 49 to 307 s each on 16 vCPUs (AMD EPYC, Intel Xeon)."]}